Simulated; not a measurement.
{"material": "P-6m2 MoC(10-10) on F-43m ZnSe(100)", "family": "metals on semiconductors and insulators", "design": {"substrate": "ZnSe", "film": "MoC", "fit": 1}, "method": "One abrupt interface between two stoichiometric slabs in vacuum, at 0 K, with the film strained to the substrate. Indices are on the axes of each space group's standard setting. Each crystal was relaxed beforehand in r²SCAN+rVV10 in VASP. The learned potential PET-MAD ranked its faces and endings, and with D3 chose the arrangement, and but for magnetic metals and some other magnets set the film's thinning and inner displacements and each slab's far face, which DFT holds as they are. r²SCAN+rVV10 in our DFT code (PAW, 480 eV, dipole correction) relaxed up to 6 Å on each side of the interface, and the same atoms of each slab alone, for up to three pairs of endings. The values are those of the pair with the highest work of separation less the cost of its two cuts, which is the potential's less what the bare slabs gain in DFT. Band edges are those of the unstrained bulk crystals in HSE06, plus any spin–orbit shift from r²SCAN in VASP, lined up by the atoms' potentials in each slab's middle, and followed to the interface along any field there.", "check_against_measurements": {"summary": "The barriers were compared with published measurements on 249 pairs, whatever face was measured and with a pair's two barriers related by its measured gap, and were 0.45 eV off for electrons and 0.53 for holes (root mean square), with the largest misses on wide gaps. Their differences between two substrates under one metal beat predicting none, though for electrons only narrowly without the gaps of over 5 eV, but those between two metals on one substrate didn't: they were 0.44 eV off against 0.38, though 70% of those measured at 0.2 eV or more had the right sign. The works were compared with those of 62 pairs, mostly from liquid drops on ceramics or glass and then raised by 28% (the median by which the solid metals' calculated surface energies exceed their liquids' measured surface tensions), and were 0.76 J/m² too high on average, most of all on nitrides, SiC and diamond, and their differences were worse than predicting none (1.04 against 0.54 J/m²). The dipole is unchecked. Where two metals' barriers were calculated to differ by 0.65 eV or more, the measured difference was typically a third of that, so a ranking of metals is the calculation's, and may not hold in real contacts. The 25 electron barriers that were calculated at 0.6 eV or less, with 1.5 eV or more for holes, were 0.5 eV too low on average. About a fifth of the library was added after this comparison: most of its magnets, ordered alloys and semimetals, every crystal of over 24 atoms, and those with Pr, Nd or a noble gas. Eleven electron barriers with those metals, seven of them Cr's, were then 0.77 eV off, or 0.43 without Cr on BN, which was 2.2 eV too low. Three more were stopped unfinished.", "properties": {"electron barrier": {"bar": "missed, with an error in a change of substrate of 0.63 eV, against a bar of 0.40 and 1.31 for predicting no change", "least_change_taken_as_resolved": "0.65 eV"}, "hole barrier": {"bar": "missed, with an error in a change of substrate of 0.80 eV, against a bar of 0.40 and 1.71 for predicting no change", "least_change_taken_as_resolved": "0.8 eV"}}, "failed": {"a barrier's change between two metals on one substrate": "an error of 0.44 eV, against a bar of 0.40 and 0.38 for predicting no change", "work of separation": "an error in a change of 1.04 J/m², against a bar of 0.45 and 0.54 for predicting no change"}}, "known_limit": "Against measurements of liquid metals on crystals with a gap, this method's works of separation did worse than predicting no change. They are those of ideal, clean faces, and can be many times the measured ones, above all on diamond, SiC and nitrides. Our DFT code often warns that a k-mesh, which is shifted off Γ, lacks the crystal's symmetry. For 107 bulk crystals with that warning, the HSE06 gaps were within 0.1 eV of VASP's. Its effect on the slabs is untested.", "warnings": ["Nothing tests how far the two crystals would react in time, or whether this interface could be grown. Other faces, endings or oxygen contents can give very different values."], "caution": "Some of these results are doubtful; see the notes after them.", "substrate": {"formula": "ZnSe", "space_group": "F-43m", "lattice_lengths_A": [5.645, 5.645, 5.645], "face": "(100)", "cells_in_the_ending": 2, "outer_planes_before_relaxing": "Se, Zn₂ at 1.4 Å, Se₂ at 2.8 Å", "on_the_relaxed_bare_face": "each element's outermost atom lies at a depth of 0.0 Å for Se and 1.7 Å for Zn", "hse06_gap_eV": 2.34, "r2scan_rvv10_gap_without_spin_orbit_coupling_eV": 1.87, "spin_orbit_coupling_included": true, "bare_ionisation_energy_eV": 7.24, "bare_electron_affinity_eV": 4.9}, "film": {"formula": "MoC", "space_group": "P-6m2", "lattice_lengths_A": [2.909, 2.909, 2.82], "face": "(10-10)", "cells_in_the_ending": 1, "outer_planes_before_relaxing": "C, Mo at 0.8 Å, C at 2.5 Å", "on_the_relaxed_bare_face": "each element's outermost atom lies at a depth of 0.0 Å for C and 0.6 Å for Mo", "note": "The lattice lengths are the unstrained crystal's, and the bare levels the strained film's.", "bare_work_function_eV": 5.5}, "fit": "4 cells of MoC(10-10) on 2 of ZnSe(100), with [1-210] along [001], in 31.9 Å² and 68 atoms; the film is strained by +0.1% and −3.0% in the plane and +0.8% along its normal", "values": {"electron_barrier_eV": 0.82, "hole_barrier_eV": 1.53, "work_of_separation_J_per_m2": 1.14, "shortest_distance_across_A": 2.02, "interface_dipole_eV": -0.21}, "standard_errors": {}, "definitions": {"electron_barrier_eV": "The substrate's conduction edge less the Fermi level.", "hole_barrier_eV": "The Fermi level less the substrate's valence edge.", "work_of_separation_J_per_m2": "The energy to part the interface into two relaxed slabs, with the film still strained.", "shortest_distance_across_A": "The shortest distance between an atom of the substrate and one of the film.", "interface_dipole_eV": "How far joining raises the film's levels against the substrate's, from where a common vacuum level puts them."}, "search": ["the learned potential PET-MAD, with D3's dispersion, relaxed 32 placings of 2 pairs of endings, and has a work of separation of 1.31 J/m² for this one", "ZnSe(100) is made neutral by a partly filled outer plane, and ends, before relaxing and in 2 cells of its face, in Se, Zn₂ at 1.4 Å, Se₂ at 2.8 Å", "MoC ends, before relaxing and in one cell of its face, in C, Mo at 0.8 Å, C at 2.5 Å"], "other_endings": ["in the same DFT with ZnSe ending in Zn, Se₂ at 1.4 Å, Zn₂ at 2.8 Å, which ranks 0.25 J/m² behind: electron barrier 2.04 eV, hole barrier 0.31 eV, dipole −0.05 eV and work of separation 0.60 J/m², with a bare ionisation energy of 5.85 eV for ZnSe and C–Zn nearest across (its joined cell's furthest atom, of Zn, moved 0.34 Å; less sure, for a rearranged bare slab)"], "bonding": "shortest distance across 2.02 Å (C–Zn, the film's atom first); contacts within 1.17 times their covalent radii and 0.7 Å of both atoms' shortest: C–Zn 6.3 per nm² at 2.02 Å, C–Se 6.3 per nm² at 2.06–2.07 Å, Mo–Se 6.3 per nm² at 2.67–2.68 Å", "structure": {"cell_A": [[3.991, 3.991, 0.0], [-3.991, 3.991, 0.0], [0.0, 0.0, 44.8]], "symbols": "Se Zn Zn Se Se Zn Zn Se Se Zn Zn Se Se Zn Zn Se Se Zn Zn Se Se Zn Zn Se Se Zn Zn Se Mo C Mo C Mo C Mo C Mo C Mo C Mo C Mo C Mo C Mo C Mo C Mo C Mo C Mo C Mo C Mo C Mo C Mo C Mo C Mo C", "substrate_atoms": 28, "positions_from_the_learned_potential_A": [[-0.01, 1.99, 6.7], [-0.0, 0.49, 8.43], [-0.0, 3.5, 8.43], [1.99, 3.99, 9.75], [-2.0, 3.99, 9.75], [-1.97, 5.99, 11.18], [1.98, 5.99, 11.18], [-0.0, 2.0, 12.58], [-0.0, 5.99, 12.58], [0.0, 0.0, 14.0], [0.0, 3.99, 14.0], [2.0, 3.99, 15.41], [-2.0, 3.99, 15.41], [2.0, 2.0, 16.82], [-2.0, 2.0, 16.82], [0.0, 2.0, 18.23], [0.0, 5.99, 18.23], [0.0, 0.0, 19.64], [0.0, 3.99, 19.64], [1.99, 3.99, 21.1], [-2.0, 3.99, 21.03], [-1.87, 5.93, 22.45], [1.87, 6.04, 22.44], [-0.0, 1.99, 23.7], [0.0, 5.98, 24.06], [3.38, 4.29, 25.33], [0.6, 3.69, 25.31], [-2.0, 4.0, 25.86], [0.97, 1.01, 38.1], [0.97, 6.99, 37.36], [3.97, 4.0, 35.64], [-0.02, 6.0, 34.79], [0.98, 1.01, 33.1], [0.98, 6.99, 32.25], [3.97, 4.0, 30.57], [-0.02, 6.0, 29.7], [2.96, 3.02, 28.01], [-2.98, 3.02, 27.32], [2.97, 3.0, 38.1], [-1.02, 5.0, 37.36], [1.97, 2.01, 35.64], [-2.02, 4.0, 34.79], [2.97, 3.0, 33.1], [-1.02, 5.0, 32.25], [1.98, 2.01, 30.57], [-2.02, 4.0, 29.75], [0.96, 1.04, 28.08], [-1.05, 4.98, 27.32], [-1.02, 3.0, 38.1], [2.97, 5.0, 37.36], [1.97, 6.0, 35.64], [1.97, 4.0, 34.79], [-1.02, 3.0, 33.1], [2.97, 5.0, 32.25], [1.97, 6.0, 30.57], [1.98, 4.0, 29.69], [0.99, 4.98, 28.0], [2.97, 4.96, 27.23], [0.97, 5.0, 38.1], [0.97, 3.0, 37.36], [-0.02, 4.0, 35.64], [-0.02, 2.01, 34.79], [0.98, 5.0, 33.1], [0.98, 3.0, 32.25], [-0.02, 4.01, 30.57], [-0.02, 2.01, 29.75], [-1.0, 2.98, 28.08], [0.98, 3.04, 27.22]], "relaxed_positions_A": [[-0.01, 1.99, 6.7], [-0.0, 0.49, 8.43], [-0.0, 3.5, 8.43], [1.99, 3.99, 9.75], [-2.0, 3.99, 9.75], [-1.97, 5.99, 11.18], [1.98, 5.99, 11.18], [0.0, 2.0, 12.58], [0.0, 5.99, 12.58], [0.0, 0.0, 14.0], [0.0, 3.99, 14.0], [2.0, 3.99, 15.41], [-2.0, 3.99, 15.41], [2.0, 2.0, 16.82], [-2.0, 2.0, 16.82], [0.0, 2.0, 18.23], [0.0, 5.99, 18.23], [0.0, 0.0, 19.64], [0.0, 3.99, 19.64], [2.0, 3.99, 21.08], [-2.0, 3.99, 21.01], [-1.86, 5.93, 22.45], [1.86, 6.05, 22.45], [-0.0, 2.0, 23.67], [-0.0, 5.99, 24.04], [3.41, 4.35, 25.38], [0.56, 3.65, 25.37], [-2.0, 4.0, 25.82], [0.98, 1.01, 38.1], [0.98, 6.99, 37.37], [3.97, 4.0, 35.65], [-0.02, 6.0, 34.79], [0.98, 1.01, 33.11], [0.98, 6.99, 32.25], [3.97, 4.0, 30.58], [-0.02, 6.0, 29.71], [2.98, 3.01, 28.02], [-2.98, 3.01, 27.36], [2.97, 3.0, 38.1], [-1.02, 5.0, 37.37], [1.98, 2.01, 35.65], [-2.02, 4.0, 34.79], [2.97, 3.0, 33.11], [-1.01, 5.0, 32.25], [1.98, 2.01, 30.58], [-2.01, 4.0, 29.75], [0.97, 1.03, 28.08], [-1.05, 4.99, 27.35], [-1.02, 3.0, 38.1], [2.97, 5.0, 37.37], [1.98, 6.0, 35.65], [1.98, 4.0, 34.79], [-1.02, 3.0, 33.11], [2.98, 5.0, 32.25], [1.97, 5.99, 30.58], [1.98, 4.0, 29.72], [0.98, 4.99, 28.02], [2.99, 4.97, 27.26], [0.98, 5.0, 38.1], [0.98, 3.0, 37.37], [-0.02, 4.0, 35.65], [-0.02, 2.0, 34.79], [0.98, 5.0, 33.11], [0.98, 3.0, 32.25], [-0.01, 4.0, 30.58], [-0.02, 2.0, 29.74], [-1.01, 2.98, 28.08], [0.97, 3.03, 27.25]], "largest_force_eV_per_A": 0.039}, "notes_on_the_results": {"warnings": ["ZnSe's bare levels, and so the dipole, are those of its partly filled plane, and may be far from a real surface's. So may the line-up, where the crystals hardly bond."]}, "run_times": ["structure search with the learned potential PET-MAD and D3 (68 atoms): 123 s on 16 vCPUs (AMD EPYC).", "r²SCAN+rVV10 potentials and edges of a bulk crystal in our DFT code (2 atoms): 5 s on 16 vCPUs (Intel Xeon).", "HSE06 band edges of a bulk crystal in our DFT code (2 atoms): 6 s on 16 vCPUs (AMD EPYC).", "r²SCAN+rVV10 relaxation of a slab in our DFT code, 5 runs (28 to 68 atoms): 23 to 356 s each on 16 vCPUs (AMD EPYC, Intel Xeon).", "r²SCAN+rVV10 single point of a slab in our DFT code, 5 runs (28 to 68 atoms): 37 to 179 s each on 16 vCPUs (AMD EPYC, Intel Xeon)."]}